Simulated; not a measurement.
{"material": "P4₂/nmc HfO₂(001) on Fm-3m CaO(100)", "family": "junctions of semiconductors and insulators", "design": {"substrate": "CaO", "film": "HfO2 P4_2/nmc", "fit": 1}, "method": "One abrupt interface between two stoichiometric slabs in vacuum, at 0 K, with the film strained to the substrate. Indices are on the axes of each space group's standard setting. Each crystal was relaxed beforehand in r²SCAN+rVV10 in VASP. The learned potential PET-MAD ranked its faces and endings, and with D3 chose the arrangement, and but for magnetic metals and some other magnets set the film's thinning and inner displacements and each slab's far face, which DFT holds as they are. r²SCAN+rVV10 in our DFT code (PAW, 480 eV, dipole correction) relaxed up to 6 Å on each side of the interface, and the same atoms of each slab alone, for up to three pairs of endings. The values are those of the pair with the highest work of separation less the cost of its two cuts, which is the potential's less what the bare slabs gain in DFT. Band edges are those of the unstrained bulk crystals in HSE06, plus any spin–orbit shift from r²SCAN in VASP, lined up by the atoms' potentials in each slab's middle, and followed to the interface along any field there.", "check_against_measurements": {"summary": "The valence offsets were compared with published measurements on 103 pairs, whatever face was measured, and the conduction offsets on 40, many of them derived from measured gaps. They were 0.91 and 0.93 eV off (root mean square). Half of the valence offsets were within 0.38 eV, but 19 missed by over 1 eV, and the worst by 3.9 eV. Sorted afterwards, those with a face that is said to be made neutral by a partly filled plane, or with a warning of a field, did no better than predicting no change, and those with a gap of over 6 eV were about 1.2 eV off. The work and the dipole are unchecked. About a fifth of the library was added after this comparison: most of its magnets, ordered alloys and semimetals, every crystal of over 24 atoms, and those with Pr, Nd or a noble gas.", "properties": {"valence offset": {"bar": "missed, with a mean error in a change of 0.92 eV, against a bar of 0.35 and 1.76 for predicting no change", "least_change_taken_as_resolved": "0.95 eV"}, "conduction offset": {"bar": "missed, with a mean error in a change of 0.70 eV, against a bar of 0.35 and 1.42 for predicting no change", "least_change_taken_as_resolved": "0.95 eV"}}}, "known_limit": "Our DFT code often warns that a k-mesh, which is shifted off Γ, lacks the crystal's symmetry. For 107 bulk crystals with that warning, the HSE06 gaps were within 0.1 eV of VASP's. Its effect on the slabs is untested.", "warnings": ["Nothing tests how far the two crystals would react in time, or whether this interface could be grown. Other faces, endings or oxygen contents can give very different values."], "substrate": {"formula": "CaO", "space_group": "Fm-3m", "lattice_lengths_A": [4.793, 4.793, 4.793], "face": "(100)", "cells_in_the_ending": 1, "outer_planes_before_relaxing": "CaO, CaO at 2.4 Å", "on_the_relaxed_bare_face": "each element's outermost atom lies at a depth of 0.0 Å for Ca and 0.0 Å for O", "hse06_gap_eV": 5.31, "r2scan_rvv10_gap_without_spin_orbit_coupling_eV": 4.16, "spin_orbit_coupling_included": false, "bare_ionisation_energy_eV": 5.2, "bare_electron_affinity_eV": -0.12}, "film": {"formula": "HfO2", "space_group": "P4_2/nmc", "lattice_lengths_A": [3.564, 3.564, 5.152], "face": "(001)", "cells_in_the_ending": 1, "outer_planes_before_relaxing": "O, Hf at 1.0 Å, O at 2.1 Å, O at 2.6 Å", "on_the_relaxed_bare_face": "each element's outermost atom lies at a depth of 0.0 Å for O and 1.0 Å for Hf", "note": "The lattice lengths are the unstrained crystal's, and the bare levels the strained film's.", "hse06_gap_eV": 6.3, "r2scan_rvv10_gap_without_spin_orbit_coupling_eV": 5.16, "spin_orbit_coupling_included": true, "bare_ionisation_energy_eV": 9.16, "bare_electron_affinity_eV": 2.85}, "fit": "1 cell of HfO₂(001) on 1 of CaO(100), with [010] along [011], in 11.5 Å² and 37 atoms; the film is strained by −4.9% and −4.9% in the plane and +3.1% along its normal", "values": {"valence_offset_eV": -2.0, "conduction_offset_eV": -1.01, "work_of_separation_J_per_m2": 1.01, "shortest_distance_across_A": 2.28, "interface_dipole_eV": 1.96, "alignment": "staggered (type II), with the lower conduction edge in HfO₂ and the higher valence edge in CaO"}, "standard_errors": {}, "definitions": {"valence_offset_eV": "The film's valence edge less the substrate's.", "conduction_offset_eV": "The film's conduction edge less the substrate's.", "work_of_separation_J_per_m2": "The energy to part the interface into two relaxed slabs, with the film still strained.", "shortest_distance_across_A": "The shortest distance between an atom of the substrate and one of the film.", "interface_dipole_eV": "How far joining raises the film's levels against the substrate's, from where a common vacuum level puts them."}, "search": ["the learned potential PET-MAD, with D3's dispersion, relaxed 32 placings, and has a work of separation of 1.14 J/m² for this one", "CaO ends, before relaxing and in one cell of its face, in CaO, CaO at 2.4 Å", "HfO₂ ends, before relaxing and in one cell of its face, in O, Hf at 1.0 Å, O at 2.1 Å, O at 2.6 Å"], "other_endings": [], "bonding": "shortest distance across 2.28 Å (O–Ca, the film's atom first); contacts within 1.17 times their covalent radii and 0.7 Å of both atoms' shortest: O–Ca 8.7 per nm² at 2.28 Å", "structure": {"cell_A": [[3.389, 0.0, 0.0], [0.0, 3.389, 0.0], [0.0, 0.0, 50.4]], "symbols": "Ca O Ca O Ca O Ca O Ca O Ca O Ca O Ca O O Hf O O Hf O O Hf O O Hf O O Hf O O Hf O O Hf O", "substrate_atoms": 16, "positions_from_the_learned_potential_A": [[1.7, 1.69, 6.61], [3.39, 3.39, 6.64], [0.0, 3.39, 8.97], [1.69, 1.69, 8.98], [1.69, 1.69, 11.36], [0.0, 3.39, 11.36], [0.0, 3.39, 13.76], [1.69, 1.69, 13.76], [1.69, 1.69, 16.16], [0.0, 3.39, 16.16], [0.0, 3.39, 18.55], [1.69, 1.69, 18.55], [1.7, 1.69, 20.96], [0.0, 0.0, 20.9], [0.0, 0.0, 23.32], [1.71, 1.7, 23.27], [2.29, 1.68, 43.79], [0.6, 1.68, 42.77], [0.6, 3.37, 41.76], [2.29, 1.68, 41.09], [2.28, 3.37, 40.05], [0.58, 3.38, 39.0], [2.28, 1.68, 38.43], [0.58, 1.68, 37.37], [0.58, 3.38, 36.29], [2.28, 1.68, 35.79], [2.28, 3.38, 34.71], [0.58, 3.38, 33.63], [2.28, 1.68, 33.13], [0.58, 1.68, 32.05], [0.6, 3.38, 30.97], [2.29, 1.68, 30.42], [2.28, 3.38, 29.38], [0.58, 0.0, 28.31], [2.27, 1.7, 27.67], [0.57, 1.7, 26.67], [0.33, 0.0, 25.67]], "relaxed_positions_A": [[1.7, 1.69, 6.61], [3.39, 3.39, 6.64], [0.0, 3.39, 8.97], [1.69, 1.69, 8.98], [1.69, 1.69, 11.36], [0.0, 3.39, 11.36], [0.0, 3.39, 13.76], [1.69, 1.69, 13.76], [1.69, 1.69, 16.16], [0.0, 3.39, 16.16], [0.0, 3.39, 18.55], [1.69, 1.69, 18.55], [1.68, 1.69, 20.94], [-0.01, -0.0, 20.93], [-0.03, -0.0, 23.27], [1.69, 1.69, 23.32], [2.71, 1.7, 43.5], [1.01, 1.69, 42.48], [1.02, 3.39, 41.47], [2.71, 1.69, 40.8], [2.69, 3.39, 39.76], [1.0, 3.39, 38.71], [2.7, 1.69, 38.14], [1.0, 1.7, 37.08], [1.0, 3.39, 36.0], [2.7, 1.7, 35.5], [2.7, 3.39, 34.42], [1.0, 3.39, 33.34], [2.7, 1.69, 32.84], [1.0, 1.7, 31.76], [1.01, 3.39, 30.7], [2.71, 1.7, 30.14], [2.73, 3.39, 29.08], [1.03, -0.0, 28.04], [2.71, 1.69, 27.42], [1.0, 1.69, 26.38], [0.49, -0.0, 25.49]], "largest_force_eV_per_A": 0.062}, "notes_on_the_results": {"warnings": ["In the slab of HfO₂, the elements' potentials have shifted from the bulk's by amounts that differ by 0.68 eV, and their mean places its edges."]}, "run_times": ["structure search with the learned potential PET-MAD and D3 (37 atoms): 126 s on 16 vCPUs (AMD EPYC).", "r²SCAN+rVV10 potentials and edges of a bulk crystal in our DFT code, 2 runs (2 to 6 atoms): 4 s each on 16 vCPUs (AMD EPYC).", "HSE06 band edges of a bulk crystal in our DFT code, 2 runs (2 to 6 atoms): 7 to 9 s each on 16 vCPUs (AMD EPYC).", "r²SCAN+rVV10 relaxation of a slab in our DFT code, 3 runs (16 to 37 atoms): 43 to 317 s each on 16 vCPUs (Intel Xeon).", "r²SCAN+rVV10 single point of a slab in our DFT code, 3 runs (16 to 37 atoms): 6 to 28 s each on 16 vCPUs (AMD EPYC)."]}